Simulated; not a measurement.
{"reaction": "Ti(CH3)Cl3 + OH → Ti(CH2)Cl3 + H2O", "what": "Abstraction in the gas: OH takes H from C.", "about": "One reaction of two uncharged molecules in the gas. The first is a precursor for atomic layer or chemical vapour deposition, a fragment of one or the product of its earlier exchanges, and the other a co-reactant, etchant, by-product or radical that it may meet. Such reactions run where doses overlap, and are only analogues of those on a surface. The reaction was listed by rule, so the same pair may react faster in another way, and its molecules may never have been made. Each is taken as a monomer, though some, such as BH3 and many of Al's, dimerise. Formulas show which atoms are joined, and no multiple bonds.", "method": {"program": "PySCF 2.15.1, in Gaussian basis sets with density fitting. Elements beyond Kr have scalar-relativistic core potentials, and lighter ones no relativity.", "search": "The learned potential OrbMol-v2 searched each molecule's shapes, conformers and spins. It sought the path from random guesses with the bonds half made, and by drawing the free molecules together, and followed each saddle down on both sides. Isomers of one complex are taken to interconvert freely.", "structures": "The lowest few forms of each molecule and the lowest path's saddles were relaxed in ωB97X-D3(BJ), in def2-TZVP with def2-SVP on C and H. So were that path's intermediates, and the reactants' complex and the deepest one where the potential binds them by over 34 kJ/mol, in one whole spin. That functional also gave the harmonic vibrations (by finite differences), the dipoles, the Mayer bond orders and the Hirshfeld charges, whose free atoms are spherical, spin-restricted Hartree–Fock ones.", "energies": "Single points on those structures in def2-TZVPD, with no counterpoise correction. ωB97M-V is the main method, and each molecule has the spin that is lowest in it. Open shells are unrestricted, and so is a singlet saddle, pair's complex or molecule with a partly filled d shell, where ωB97X-D3(BJ) finds that lower. Those states were tested for stability only in that functional, from which the others start. The d⁰ molecules of Cr, Ru and Os were tested too, unless a doubt says otherwise, but are taken as open shells only where all four functionals prefer that by 8 kJ/mol or more, since exact exchange favours it. Other singlet molecules are restricted and untested. r²SCAN has no exact exchange, and usually puts barriers too low. Spin–orbit coupling is left out, but for the levels of free O, OH and halogen atoms, which are from separate first-order PBE0 runs in our DFT code.", "CCSD(T)": "On restricted Hartree–Fock orbitals with a frozen core, in def2-TZVPP, plus MP2's change on going to def2-QZVPP. It isn't extrapolated to a complete basis. Transition metals' outer s and p shells, and the d shells of Ga to Br and In to I, are correlated in these valence bases with no counterpoise correction, which overbinds their saddles and complexes (by up to 26 kJ/mol, or 39%, in a few tests in MP2).", "thermal_terms": "Ideal gases at 1 bar, of rigid rotors with unscaled harmonic vibrations, each in one conformer. The entropy of modes under about 100 cm⁻¹ is damped by Grimme's formula. All the methods share these terms.", "rates": "Transition-state theory from the free reactants over each saddle, with Eckart's tunnelling. That is in series with their meeting, as hard spheres 5 Å across, and with the products' parting, by detailed balance with such a meeting (or for a single product, with its falling apart at kT/h). They're forward rates, in the limit of high pressure, with any complex in a steady state. An error of 10 kJ/mol changes one eightfold at 300 °C. The shared entropies' error can be tenfold too, and isn't in the spread."}, "known_errors": ["Against measurements on small molecules, ωB97M-V missed three of our five marks. Its reaction enthalpies are off by 7 kJ/mol on average (8%) in 27 cases with no transition metal, which passed, and by 20 (24%) in 14 with one, which missed. Its 16 rates of abstraction are off threefold on average, which passed. Its 12 other rates are off twentyfold, and their changes between like cases by 106%, which missed. The worst are its only two of transition metals: Ti(NMe2)4 with NH3 is ten million times too slow, for no known reason, and Fe(CO)4 with H2, which changes spin, 20,000 times too fast. Its 20 activation energies are off by 7 kJ/mol (42%), which missed. In that order CCSD(T), which lacks that Ti case, is off by 6%, 16%, elevenfold, eightfold and 21%. Four more cases have no calculated rate. Nearly all the rates are of silanes and germanes, and none is of Mo, W, Ru, Rh or Ir, nor of an exchange between centres, a silylation, an addition to an oxo or a transfer of O.", "In 47 random cases with a rate, most of them small, a separate search from other random starts gave one over ten times higher in 1 (2%), by 300,000 times, and over ten times lower in 2.", "DFT refines only the potential's lowest saddle for a stage, unless that fails. "], "molecules": {"Ti(CH3)Cl3": {"spin": "singlet", "reacting_bonds": ["C–H 1.10 Å, order 0.91"], "dipole_D": 1.74, "symmetry_number": 3}, "OH": {"spin": "doublet", "dipole_D": 1.75, "symmetry_number": 1}, "Ti(CH2)Cl3": {"spin": "doublet", "dipole_D": 2.14, "symmetry_number": 1}, "H2O": {"spin": "singlet", "reacting_bonds": ["O–H 0.96 Å, order 1.00"], "dipole_D": 2.05, "symmetry_number": 2}}, "reaction_enthalpy_at_298_K_kJ_mol": {"ωB97M-V": -74.2, "PW6B95-D3(BJ)": -74.5, "PBE0-D3(BJ)": -75.1, "r²SCAN-D4": -80.4, "CCSD(T)": -79.5, "range": "6.2 kJ/mol, 8% of their mean size", "signs": "agree"}, "of_which_zero_point_kJ_mol": -0.7, "reaction_entropy_at_298_K_J_mol_K": 31.9, "ωB97M-V_reaction_free_energy_at_1_bar_kJ_mol": {"100 °C": -85.8, "200 °C": -88.5, "300 °C": -91.2, "400 °C": -93.7}, "paths": [{"whole_spin": "doublet", "tries": 312, "path": "The lowest found. A lower one may exist.", "stages": [{"saddle_between": "the reactants' complex and the products' complex, by descents in DFT", "imaginary_mode_cm-1": "1046i", "enthalpy_over_the_free_reactants_at_298_K_kJ_mol": {"ωB97M-V": 5.7, "PW6B95-D3(BJ)": -4.9, "PBE0-D3(BJ)": -9.4, "r²SCAN-D4": -22.8, "CCSD(T)": 8.8, "range": "31.6 kJ/mol, 306% of their mean size", "signs": "differ"}, "of_which_zero_point_kJ_mol": -6.4, "entropy_at_298_K_J_mol_K": -116.5, "parting": ["C–H 1.21 Å, order 0.64"], "forming": ["O–H 1.33 Å, order 0.35"], "charge_on_the_first_reactants_atoms_e": 0.05, "spin_on_them": 0.36, "structure_Å": "Ti 0.00 0.00 0.00; C 0.59 0.46 -1.87; H 0.21 1.42 -2.26; H 0.00 -0.44 -2.43; H 1.65 0.29 -2.09; Cl 0.90 1.55 1.22; Cl -2.18 0.16 -0.03; Cl 0.82 -1.95 0.45; O -0.81 -1.42 -2.86; H -1.67 -0.99 -2.66"}], "lowest_complexes_found": [{"what": "the products' complex", "enthalpy_over_the_free_reactants_at_298_K_kJ_mol": {"ωB97M-V": -114.0, "PW6B95-D3(BJ)": -111.4, "PBE0-D3(BJ)": -111.2, "r²SCAN-D4": -118.4, "range": "7.2 kJ/mol, 6% of their mean size", "signs": "agree"}, "entropy_at_298_K_J_mol_K": -125.8, "parting": ["C–H 3.47 Å, order 0.00"], "forming": ["O–H 0.97 Å, order 0.95"], "other_bonds_between_the_two": ["Ti–O 2.29 Å, order 0.34"], "charge_on_the_first_reactants_atoms_e": 0.0, "spin_on_them": 1.0}, {"what": "the reactants' complex", "enthalpy_over_the_free_reactants_at_298_K_kJ_mol": {"ωB97M-V": -87.8, "PW6B95-D3(BJ)": -95.8, "PBE0-D3(BJ)": -90.9, "r²SCAN-D4": -98.3, "range": "10.5 kJ/mol, 11% of their mean size", "signs": "agree"}, "entropy_at_298_K_J_mol_K": -121.4, "parting": ["C–H 1.10 Å, order 0.92"], "forming": ["O–H 2.92 Å, order 0.00"], "other_bonds_between_the_two": ["Ti–O 1.76 Å, order 1.17"], "charge_on_the_first_reactants_atoms_e": 0.12, "spin_on_them": 1.0}]}], "rates": {"°C": [100, 200, 300, 400], "log10_rate_constant_cm3_per_molecule_and_s": {"ωB97M-V": [-13.1, -13.0, -12.8, -12.7], "PW6B95-D3(BJ)": [-11.9, -11.9, -11.9, -11.9], "PBE0-D3(BJ)": [-11.3, -11.4, -11.5, -11.6], "r²SCAN-D4": [-9.6, -10.0, -10.3, -10.6], "CCSD(T)": [-13.6, -13.3, -13.1, -12.9], "range": [4.0, 3.3, 2.8, 2.3]}, "ωB97M-V_log10_chance_per_collision": [-3.9, -3.8, -3.6, -3.5], "ωB97M-V_limited_at_300_°C_by": "a saddle", "ωB97M-V_tunnelling_factor_at_the_highest_saddle": [1.8, 1.4, 1.3, 1.2]}, "run_times": ["search over shapes, conformers and spins, with the learned potential OrbMol-v2, 4 runs (2 to 8 atoms): 9 to 20 s each on 4 vCPUs (AMD EPYC, Intel Xeon).", "ωB97X-D3(BJ) relaxations and vibrations, and single points in four functionals, in PySCF (8 atoms): 237 s on 8 vCPUs (AMD EPYC).", "ωB97X-D3(BJ) relaxations and vibrations, and single points in four functionals, in PySCF, 2 runs (2 to 3 atoms): 7 to 18 s each on 4 vCPUs (AMD EPYC).", "ωB97X-D3(BJ) relaxations and vibrations, and single points in four functionals, in PySCF (7 atoms): 847 s on 16 vCPUs (AMD EPYC).", "search for a reaction's path, with the learned potential OrbMol-v2, 2 runs (10 atoms): 188 to 398 s each on 16 vCPUs (AMD EPYC, Intel Xeon).", "ωB97X-D3(BJ) saddle search and vibrations, and single points in four functionals, in PySCF (10 atoms): 1,979 s on 8 vCPUs (AMD EPYC).", "ωB97X-D3(BJ) relaxation of a complex, its vibrations, and single points in four functionals, in PySCF, 2 runs (10 atoms): 954 to 1,036 s each on 8 vCPUs (AMD EPYC).", "CCSD(T) in a triple-zeta basis, and MP2 in that and a quadruple-zeta one, in PySCF, 2 runs (7 to 10 atoms): 1,995 to 7,562 s each on 16 vCPUs (AMD EPYC).", "CCSD(T) in a triple-zeta basis, and MP2 in that and a quadruple-zeta one, in PySCF (8 atoms): 796 s on 8 vCPUs (AMD EPYC).", "CCSD(T) in a triple-zeta basis, and MP2 in that and a quadruple-zeta one, in PySCF, 2 runs (2 to 3 atoms): 5 s each on 4 vCPUs (AMD EPYC)."]}